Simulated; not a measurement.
{"property": "nucleation of a metal on a surface: a small cluster, flat against heaped", "metal": "Ag", "atoms": 5, "substrate": "bare GaN(10-10)", "series": ["Ag clusters on bare GaN(10-10), by the number of atoms", "Clusters of 5 atoms on bare GaN(10-10), by the metal", "Clusters of 5 Ag atoms, by the substrate"], "slab": "The slab was cut from the bulk crystal, with 4 bilayers and a bare, relaxed back. The lowest 2 are held. Its cell has 96 atoms.", "method": "Plane-wave PAW DFT, with a dipole correction, a 2×2 k-mesh and 0.03 eV of Gaussian smearing, from which the energies are extrapolated to none. r²SCAN+rVV10 (cutoff 510 eV) chose the structures. PBEsol (510 eV) and rev-vdW-DF2 (510 eV) relaxed those again wherever they give a value, with no wider search. All are on r²SCAN+rVV10's lattice. In the DFT code each final energy had a search for lower electronic states with collinear spins, which doesn't try every magnetic order. There is no spin–orbit, zero-point or thermal term, and no vibrations were calculated. The free atom is in each method's lowest state, which needn't be the real atom's.", "search": "The learned potentials PET-MAD-S v1.6.0 and PET-OMat-S v1.0.0 (with D3) and a third one relaxed 470 random, grown and altered starts, and any that split or came within 4.3 Å of its periodic image was dropped. r²SCAN+rVV10 at 450 eV on a 1×1 k-mesh shifted off Γ began to relax 23 of their low structures, and went on with 2, of which 2 had the full settings. A potential also chose some of the relaxations' steps, but every structure here ends on DFT's own forces (at most 0.06 eV/Å, or 0.08 in the other relaxed methods).", "definitions": "A cluster is heaped if an atom sits on top of others, or stands over 1.2 Å above one and clearly further from the slab, so an upright one counts. Any other is called flat, and can be tilted, puckered or even three-dimensional. Either may be a saddle. One under which a bond of the slab has parted counts apart, as reacted. Reactions, alloying and defects weren't searched for. But for their difference, the energies are of the lower of flat and heaped, and a positive binding is a gain.", "known_errors": "This method missed our own marks against measurements. In r²SCAN+rVV10, dimers' binding on metals had a median error of 47% (0.09 eV; always guessing the measured median gives 34%), too strong in 6 of 14, with the right sign in 10 of 11 changes over 0.1 eV. Lone atoms' binding, nearly all on metals, had a median error of 26% (0.53 eV; always guessing the measured median gives 15%), too strong in 21 of 26, with the right sign in 48 of 62 changes over 0.1 eV. Whether the flat cluster of six is the lower gave the observed wetting in 50 of 59 pairs, and wrongly said 'wets' in 9 and 'does not wet' in 0, while guessing that metals alone are wetted gets 50. No nitride, silica or passivated face was among these. A search of twice the effort from another seed, on 25 random pairs of this sort, ended over 0.1 eV lower for 8 of 129 structures and as much higher for 1 (by at most 1.2 eV, or 11% of that one's binding against free atoms). It found 6 forms that the first hadn't, and missed 3. With a denser mesh (and a metal one layer thicker) or a wider sheet, the binding per atom of 12 clusters of four against free atoms moved by at most 0.09 eV (2%). Heaped less flat moved by at most 0.11 eV (10% of its mean size), but for one case whose new search missed the lowest heap, by 2.0 eV.", "energies_eV": {"heaped less flat, for the whole cluster (positive if flat is lower)": {"r²SCAN+rVV10": 0.27, "PBEsol": 0.22, "rev-vdW-DF2": 0.11}, "binding per atom, against lone adatoms": {"r²SCAN+rVV10": 0.72, "PBEsol": 0.79, "rev-vdW-DF2": 0.67}, "binding of the last atom, against a lone adatom": {"r²SCAN+rVV10": 1.01, "PBEsol": 1.08, "rev-vdW-DF2": 0.89}, "energy per atom over the bulk metal": {"r²SCAN+rVV10": 0.75, "PBEsol": 0.75, "rev-vdW-DF2": 0.64}, "binding per atom, against free atoms": {"r²SCAN+rVV10": 2.42, "PBEsol": 2.34, "rev-vdW-DF2": 2.13}, "binding against two clusters, of 3 and 2 atoms": {"r²SCAN+rVV10": 0.84, "PBEsol": 0.86, "rev-vdW-DF2": 0.72}}, "agreement_on_the_sign": {"heaped less flat, for the whole cluster (positive if flat is lower)": "all 3 methods agree", "binding per atom, against lone adatoms": "all 3 methods agree"}, "structures_in_r²SCAN+rVV10": {"surface_cell_ang": [[10.85, 0.0], [-4.94, 9.09]], "flat": {"shape": "planar", "raised_atoms": 0, "distances_between_neighbours_ang": [2.68, 2.68, 2.71, 2.71, 2.88, 2.91, 2.92], "each_atom's_nearest_in_the_slab_ang": ["Ga 2.78, Ga 2.79, N 3.12", "N 2.24", "N 2.27", "N 2.27", "Ga 2.78, Ga 2.79, N 3.12"], "heights_over_the_clean_slab's_highest_atom_but_H_ang": [2.25, 1.83, 1.79, 1.79, 2.25], "largest_move_of_a_slab_atom_but_H_ang": 0.31, "bader_charge_e": 0.4, "atoms'_Hirshfeld_moments_muB": [-0.1, 0.0, -0.1, -0.1, -0.1], "moment_of_the_cell_muB": -1.0, "highest_filled_and_lowest_empty_level_on_the_mesh_from_the_vacuum_eV": [-3.83, -3.57], "binding_within_the_cluster_lifted_off_and_frozen_eV": 6.71, "binding_of_that_frozen_cluster_to_the_slab_eV": 5.38, "distance_to_its_periodic_image_ang": 6.0, "atoms_from_its_middle_ang": ["Ag -1.90 0.48 0.27", "Ag 0.44 -0.82 -0.15", "Ag 2.97 0.63 -0.19", "Ag -2.15 -2.15 -0.19", "Ag 0.63 1.86 0.27"], "nearest_slab_atoms_ang": ["N 1.07 -1.97 -1.98", "N 3.86 -0.47 -1.96", "N -1.71 -3.50 -1.96", "Ga 2.25 2.45 -1.92", "Ga -3.28 -0.55 -1.92", "Ga -0.51 0.94 -2.10", "Ga 2.16 -0.63 -2.86", "Ga -0.65 -2.16 -2.86", "N -1.40 2.58 -1.98", "N 1.38 4.10 -1.96", "N -4.19 1.07 -1.96", "N 1.24 1.06 -2.91", "N -1.56 -0.46 -2.91", "Ga 4.99 0.87 -2.79", "Ga -3.45 -3.71 -2.79"]}, "heaped": {"shape": "three-dimensional", "raised_atoms": 1, "distances_between_neighbours_ang": [2.64, 2.64, 2.73, 2.76, 2.78, 2.79, 2.9], "each_atom's_nearest_in_the_slab_ang": ["Ga 2.68", "N 4.53", "N 2.28", "N 2.15", "N 2.22"], "heights_over_the_clean_slab's_highest_atom_but_H_ang": [2.71, 4.24, 1.84, 2.06, 1.76], "largest_move_of_a_slab_atom_but_H_ang": 0.39, "bader_charge_e": 0.34, "atoms'_Hirshfeld_moments_muB": [0.0, 0.0, 0.3, 0.0, 0.0], "moment_of_the_cell_muB": 1.0, "highest_filled_and_lowest_empty_level_on_the_mesh_from_the_vacuum_eV": [-4.0, -3.51], "binding_within_the_cluster_lifted_off_and_frozen_eV": 5.94, "binding_of_that_frozen_cluster_to_the_slab_eV": 5.89, "distance_to_its_periodic_image_ang": 5.2, "atoms_from_its_middle_ang": ["Ag 0.05 -0.92 0.19", "Ag -0.34 1.34 1.72", "Ag -1.63 1.28 -0.68", "Ag 1.12 1.57 -0.47", "Ag 0.80 -3.27 -0.76"], "nearest_slab_atoms_ang": ["N 1.68 1.59 -2.55", "N 1.37 -4.50 -2.51", "N -1.13 0.10 -2.57", "Ga -0.22 -1.57 -2.39", "Ga -2.67 2.94 -2.43", "Ga 2.44 -3.16 -3.36", "Ga -0.34 -4.67 -3.33", "Ga -0.05 1.40 -3.42", "Ga 2.54 -0.04 -2.80", "Ga -2.84 -0.12 -3.37", "N 1.49 -1.45 -3.42", "N -1.25 -2.94 -3.39", "N -0.96 3.11 -3.42"]}}, "lone_adatom": {"binding_against_the_free_atom_eV": {"r²SCAN+rVV10": 1.7, "PBEsol": 1.55, "rev-vdW-DF2": 1.46}, "in_r²SCAN+rVV10": {"each_atom's_nearest_in_the_slab_ang": ["N 2.23"], "heights_over_the_clean_slab's_highest_atom_but_H_ang": [1.74], "largest_move_of_a_slab_atom_but_H_ang": 0.29, "bader_charge_e": 0.14, "atoms'_Hirshfeld_moments_muB": [0.4], "moment_of_the_cell_muB": 1.0, "highest_filled_and_lowest_empty_level_on_the_mesh_from_the_vacuum_eV": [-4.68, -3.99]}}, "free_atom's_unpaired_electrons": {"r²SCAN+rVV10": 1.0, "PBEsol": 1.0, "rev-vdW-DF2": 1.0, "HSE06+D3(BJ)": 1.0}, "bulk_metal_cohesive_energy_eV": {"r²SCAN+rVV10": 3.17, "PBEsol": 3.09, "rev-vdW-DF2": 2.77}, "clean_slab_in_r²SCAN+rVV10": {"band_edges_from_the_vacuum_on_a_2x2_mesh_through_Gamma_eV": [-5.87, -3.91]}, "other_runs": "Those of the lone adatom, the clean slab and the other references are in this pair's record of two atoms, and each smaller cluster's in its own.", "run_times": ["relaxations with a learned potential, and not DFT, 5 runs (101 atoms): 1 to 26 s each on one shared H100.", "search for a cluster's structures on the learned potential PET-MAD-S v1.6.0 (101 atoms): 379 s on 8 vCPUs (AMD EPYC).", "search for a cluster's structures on the learned potential PET-OMat-S v1.0.0 (101 atoms): 295 s on 8 vCPUs (AMD EPYC).", "r²SCAN+rVV10 points of a first look at a cluster, in the DFT code, 13 runs (101 atoms): 73 to 366 s each on 8 vCPUs (AMD EPYC, Intel Xeon).", "r²SCAN+rVV10 points of a first look at a cluster (first steps chosen on PET-MAD-S v1.6.0, corrected to them), in the DFT code, 5 runs (101 atoms): 97 to 131 s each on 8 vCPUs (AMD EPYC).", "r²SCAN+rVV10 points of a first look at a cluster (first steps chosen on PET-OMat-S v1.0.0, corrected to them), in the DFT code, 5 runs (101 atoms): 86 to 218 s each on 8 vCPUs (AMD EPYC, AMD EPYC 9755).", "r²SCAN+rVV10 points that relax a cluster (first steps chosen on PET-MAD-S v1.6.0, corrected to them), in the DFT code (101 atoms): 103 s on 8 vCPUs (Intel Xeon).", "r²SCAN+rVV10 points that relax a cluster, with the search for lower states (first steps chosen on PET-MAD-S v1.6.0, corrected to them), in the DFT code (101 atoms): 778 s on 16 vCPUs (Intel Xeon).", "r²SCAN+rVV10 points that relax a cluster, with the search for lower states, in the DFT code (101 atoms): 758 s on 16 vCPUs (Intel Xeon).", "PBEsol points that relax a cluster, with the search for lower states (first steps chosen on PET-MAD-S v1.6.0, corrected to them), in the DFT code (101 atoms): 511 s on 16 vCPUs (AMD EPYC 9755).", "rev-vdW-DF2 points that relax a cluster, with the search for lower states (first steps chosen on PET-MAD-S v1.6.0, corrected to them), in the DFT code (101 atoms): 382 s on 16 vCPUs (Intel Xeon).", "r²SCAN+rVV10 single points of a cluster lifted off its slab, with the search for lower states, in the DFT code, 2 runs (5 atoms): 127 to 146 s each on 8 vCPUs (AMD EPYC 9755).", "PBEsol points that relax a cluster, with the search for lower states, in the DFT code (101 atoms): 527 s on 16 vCPUs (Intel Xeon).", "rev-vdW-DF2 points that relax a cluster, with the search for lower states, in the DFT code (101 atoms): 212 s on 16 vCPUs (AMD EPYC)."]}